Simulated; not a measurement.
{"formula": "Rh2Cm5O12", "space_group": "C2/m", "property": "magnetic ground state among collinear orders", "method": {"name": "r²SCAN", "program": "dft", "known_error": "On compounds of Ce, Yb and the actinides in our tests, it told rightly whether a magnet has a net moment or is an antiferromagnet in 29 of 41, and gave moments to 30 of 43 that have no magnetic order."}, "notes": ["The moments are spins alone, and a site's is that within a sphere whose radius is about 0.4 of its atom's shortest bond. That holds only a third to three quarters of a 4d or 5d ion's spin.", "A label such as Cm1 counts that element's sites, in the structure's order.", "The values with spin–orbit coupling rest on a further run, with no atom moved and the spins started along c. All the others leave it out.", "The polarisation is averaged over about 0.1 eV.", "Nearly all the compounds of Cm from which the hull is built are copies of like elements' compounds, so a missing competing phase is likelier than usual.", "Without a U, r²SCAN can turn an insulating oxide or halide with moments into a metal.", "The magnetic orders were compared without spin–orbit coupling, which is strong on Rh, and can change which is lowest.", "r²SCAN can give a metal moments that are too large, or that the real one lacks, and can choose the wrong order."], "caution": "Some of these results are doubtful; see the notes after them.", "values": {"magnetic_order": "ferrimagnetic", "kind_of_order_is_decided_in_this_method": true, "net_moment_μB_per_formula_unit": 32.0, "magnetisation_T": 1.41, "site_moments_μB": {"Rh": -0.51, "Cm1": 6.34, "Cm2": 6.31, "Cm3": 6.29, "O1": -0.15, "O4": -0.11}, "spin_polarisation_at_fermi_level_percent": 100, "whole_band_gap_of_the_insulating_spin_eV": 2.5, "with_spin_orbit": {"sizes_of_spin_moments_μB": {"Rh": 0.46, "Cm": 6.1}, "net_spin_moment_μB_per_formula_unit": 31.18}, "without_it_on_the_same_k_points": {"sizes_of_spin_moments_μB": {"Rh": 0.51, "Cm": 6.31}, "net_spin_moment_μB_per_formula_unit": 32.0}, "list_of_orders": [{"order": "the ground state's order (spins opposed in all of the Cm3–Rh pairs at 3.36 Å, all of the Cm2–Rh pairs at 3.37 Å, none of the Cm2–Cm3 pairs at 3.55 Å, none of the Cm1–Cm2 pairs at 3.69 Å, all of the Cm1–Rh pairs at 3.97 Å, all of the Cm3–Rh pairs at 3.99 Å and none of the Cm2–Cm3 pairs at 4.63 Å)", "energy_meV_per_magnetic_atom": 0}, {"order": "spins opposed in all of the Cm3–Rh pairs at 3.36 Å, all of the Cm2–Rh pairs at 3.37 Å, none of the Cm2–Cm3 pairs at 3.55 Å, all of the Cm1–Cm2 pairs at 3.69 Å, all of the Cm1–Rh pairs at 3.97 Å, none of the Cm3–Rh pairs at 3.99 Å and none of the Cm2–Cm3 pairs at 4.63 Å", "energy_meV_per_magnetic_atom": 4.4}, {"order": "spins opposed in all of the Cm3–Rh pairs at 3.36 Å, all of the Cm2–Rh pairs at 3.37 Å, all of the Cm2–Cm3 pairs at 3.55 Å, half of the Cm1–Cm2 pairs at 3.69 Å, half of the Cm1–Rh pairs at 3.97 Å, all of the Cm3–Rh pairs at 3.99 Å and none of the Cm2–Cm3 pairs at 4.63 Å", "energy_meV_per_magnetic_atom": 8.4}, {"order": "spins opposed in none of the Cm3–Rh pairs at 3.36 Å, all of the Cm2–Rh pairs at 3.37 Å, all of the Cm2–Cm3 pairs at 3.55 Å, all of the Cm1–Cm2 pairs at 3.69 Å, all of the Cm1–Rh pairs at 3.97 Å, all of the Cm3–Rh pairs at 3.99 Å and all of the Cm2–Cm3 pairs at 4.63 Å", "energy_meV_per_magnetic_atom": 16.3}]}, "structure": {"cell": {"a": 12.579, "b": 5.987, "c": 7.37, "beta": 107.01}, "sites": [["Rh", "4g", 0, 0.2458, 0], ["Cm", "2c", 0, 0, 0.5], ["Cm", "4i", 0.3069, 0, 0.6449], ["Cm", "4i", 0.3079, 0, 0.1635], ["O", "4i", -0.0007, 0, 0.1771], ["O", "4i", 0.4994, 0, 0.1831], ["O", "8j", 0.1525, 0.2493, 0.5743], ["O", "8j", 0.1638, 0.2617, 0.0839]], "relaxed_in": "r²SCAN", "starting_structure": "a guess, made by putting other elements into another crystal's structure, with its cell estimated from like compounds, by learned potentials and a fit to DFT's volumes"}, "ground_state": {"method": "r²SCAN", "program": "dft", "energy_above_hull_meV_per_atom": 0}, "notes_on_the_results": {"notes": ["By their coarse meshes of k-points, the list's energies can be several meV off.", "Spins are parallel out to 3.04 Å, and opposed in all of the Cm3–Rh pairs at 3.36 Å and in all of the Cm2–Rh pairs at 3.37 Å. The pairs that O bridges at over 140° are Cm–O–Cm at 4.63 Å (153°), all parallel.", "This is the lowest state found from 47 collinear starts. The list's distances and energies, per Rh or Cm atom, are from rougher runs with fewer k-points, on the structure relaxed from parallel spins. Some spins of a parallel start turned over by themselves, so there is no relaxed parallel state to compare with. The list leaves out further states, from +9.3 up.", "It is a half-metal, with its gap in the minority spin."]}}